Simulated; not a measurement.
{"series": "Adsorption of SiH3(NSi2H6) on hydroxylated (0001) faces of semiconductors", "what_changes": "the compound", "about": "These values are gathered from the members' own records, and the series may have further members that aren't given here. A pair of members is compared in the methods that have both. The methods disagree on it if two put it in opposite orders, each by more than any stated margin, and it's otherwise too close to tell if one is within that margin. Signs are counted likewise. A percentage is null where the mean size is within the margin. Agreement between methods doesn't show that they're right.", "quantities": [{"quantity": "adsorption energy, in eV", "methods_and_checks": ["Plane-wave PAW DFT, with one adsorbate in a periodic slab's cell. A learned potential proposed the poses, r²SCAN+rVV10 relaxed the best, and the other functionals took its lowest structure, which they relaxed again on metals and left as it was elsewhere, so another form may be lower in them. Each value is for the lowest structure found in which the adsorbate stays whole, counted from the clean slab and the free adsorbate, and is negative for binding. A member that reacted in every start, or in effect in its lowest structure, is missing. Reactions weren't searched for and no barrier was calculated, so a member with no remark on a lower product may be only metastable too. Members can also differ in their cell, as each one's coverage shows, and unlike surfaces in their slab's thickness and in how fully they're ended."], "members": [{"member": "4H-SiC(0001), with one OH on each top Si atom", "note": "1.0 per nm²; no bond to the surface; its class is unchecked against measurements", "r²SCAN+rVV10": -0.47, "rev-vdW-DF2": -0.44, "RPBE-D3": -0.46, "HSE06-D3": -0.57, "ωB97M-V": -0.55}, {"member": "GaN(0001), with OH on three in four of the top Ga atoms and H₂O on the rest", "note": "1.0 per nm²; no bond to the surface; counted from a metastable form of the clean slab; its class is unchecked against measurements", "r²SCAN+rVV10": -0.49, "rev-vdW-DF2": -0.43, "RPBE-D3": -0.45, "HSE06-D3": -0.58, "ωB97M-V": -0.54}, {"member": "hydroxylated wurtzite ZnO(0001), with 5.6 bridging OH per nm²", "note": "0.9 per nm²; Si bonded to the surface's O at 1.75 Å, with 5 Zn–O bonds of the slab opened; the search also met a lower product of a reaction, at -2.57 eV in r²SCAN+rVV10; its class is unchecked against measurements", "r²SCAN+rVV10": -1.64, "rev-vdW-DF2": -1.17, "RPBE-D3": -1.53, "HSE06-D3": -1.93, "ωB97M-V": -1.27}], "agreement": {"margin": 0.05, "all methods": {"on_each_member's_sign": {"agree": 3, "disagree": 0}, "on_each_pair's_order": {"agree": 2, "disagree": 0, "too_close_to_tell": 1}}, "rev-vdW-DF2 against r²SCAN+rVV10": {"on_each_member's_sign": {"agree": 3, "disagree": 0}, "on_each_pair's_order": {"agree": 2, "disagree": 0, "too_close_to_tell": 1}, "mean_difference": 0.187, "mean_absolute_difference_as_percent_of_the_mean_size": 21.5, "mean_absolute_difference_in_changes_between_members_as_percent_of_their_mean_size": 37.6}, "RPBE-D3 against r²SCAN+rVV10": {"on_each_member's_sign": {"agree": 3, "disagree": 0}, "on_each_pair's_order": {"agree": 2, "disagree": 0, "too_close_to_tell": 1}, "mean_difference": 0.0533, "mean_absolute_difference_as_percent_of_the_mean_size": 6.2, "mean_absolute_difference_in_changes_between_members_as_percent_of_their_mean_size": 8.5}, "HSE06-D3 against r²SCAN+rVV10": {"on_each_member's_sign": {"agree": 3, "disagree": 0}, "on_each_pair's_order": {"agree": 2, "disagree": 0, "too_close_to_tell": 1}, "mean_difference": -0.16, "mean_absolute_difference_as_percent_of_the_mean_size": 18.5, "mean_absolute_difference_in_changes_between_members_as_percent_of_their_mean_size": 17.1}, "ωB97M-V against r²SCAN+rVV10": {"on_each_member's_sign": {"agree": 3, "disagree": 0}, "on_each_pair's_order": {"agree": 2, "disagree": 0, "too_close_to_tell": 1}, "mean_difference": 0.08, "mean_absolute_difference_as_percent_of_the_mean_size": 19.2, "mean_absolute_difference_in_changes_between_members_as_percent_of_their_mean_size": 38.5}}}]}